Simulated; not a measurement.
{"material": "amorphous Si₉₀Y₁₀ oxide", "family": "silicate, aluminate and oxynitride glasses", "design": {"Al": 0, "Mg": 0, "Sr": 0, "La": 0, "Y": 10, "Sc": 0, "Ta": 0, "Ti": 0, "nitrogen": 0}, "nominal_atomic_percent": {"Si": 30.51, "Y": 3.39, "O": 66.1}, "method": "One small cell of this glass, which a learned potential quenched from the melt. r²SCAN in the DFT code relaxed the atoms without spin, in a cell whose volume the potential had set, and HSE06 was run on the result. A gap lies between a cell's highest filled and lowest empty levels at Γ, so tail and defect states count. The formation energy is from the elements' crystals and O₂ and N₂ molecules, with no correction. The quench is many orders of magnitude faster than any real melt's, and the glass has no hydrogen or pores, so a deposited film may be denser or lighter. This composition may crystallise or unmix when it is really melted.", "check_against_measurements": "None of these values has been checked against measurements.", "atoms_in_the_cell": {"O": 53, "Si": 25, "Y": 2}, "shows_crystalline_order": false, "formation_energy_ev_per_atom": -2.978, "r2scan_gap_ev": 5.485, "hse06_gap_ev": 6.578, "relaxation": {"converged": true, "steps": 14, "energy_change_ev": -0.116, "largest_force_left_ev_per_angstrom": 0.015}, "structure_from_the_learned_potential": {"cubic_cell_side_angstrom": 10.623, "positions_angstrom": {"O": [[7.068, 7.225, 4.952], [7.95, 8.852, 0.185], [1.023, 10.391, 1.069], [10.586, 4.824, 0.368], [4.598, 5.658, 0.044], [9.354, 3.311, 9.307], [2.613, 1.598, 8.529], [1.254, 6.28, 5.659], [3.948, 3.053, 4.335], [5.139, 7.822, 1.306], [10.04, 8.796, 6.347], [8.109, 7.559, 2.554], [6.095, 9.066, 3.408], [3.344, 7.926, 8.492], [7.349, 0.549, 6.52], [2.129, 5.598, 8.082], [8.638, 9.368, 4.29], [5.205, 1.325, 7.89], [0.281, 2.305, 0.511], [8.362, 2.946, 7.025], [9.12, 0.484, 0.256], [4.379, 1.033, 10.392], [2.478, 1.354, 5.964], [8.559, 3.257, 1.316], [1.183, 6.151, 2.273], [0.215, 1.985, 7.425], [0.162, 0.259, 4.932], [8.966, 2.082, 4.74], [5.624, 4.927, 5.205], [7.222, 6.417, 0.442], [9.536, 9.614, 8.766], [5.006, 7.024, 6.635], [6.204, 1.663, 1.589], [4.055, 3.214, 1.157], [10.491, 4.539, 7.187], [5.757, 7.513, 9.244], [6.38, 3.845, 0.219], [7.188, 0.049, 9.099], [1.764, 6.751, 10.434], [0.675, 8.68, 3.928], [3.726, 0.855, 2.38], [4.352, 3.431, 9.188], [1.161, 2.482, 4.104], [1.236, 10.224, 7.557], [2.23, 3.924, 6.097], [6.341, 3.819, 2.942], [6.408, 2.477, 5.169], [5.479, 9.41, 7.48], [4.659, 6.92, 3.918], [9.889, 7.213, 0.672], [10.116, 1.096, 2.633], [0.726, 7.796, 8.351], [3.331, 8.767, 3.022]], "Si": [[10.164, 9.35, 4.852], [10.36, 1.608, 4.126], [9.787, 3.197, 7.761], [2.517, 2.732, 5.075], [7.764, 1.993, 5.865], [2.034, 7.017, 8.864], [5.688, 6.864, 0.1], [1.616, 1.143, 7.365], [5.623, 6.523, 5.228], [10.475, 0.841, 1.045], [6.945, 3.131, 1.565], [7.506, 8.329, 3.82], [8.343, 7.495, 0.958], [4.881, 7.977, 7.962], [8.453, 10.054, 9.869], [9.795, 3.453, 0.234], [0.071, 9.126, 7.778], [6.321, 0.158, 7.736], [4.824, 8.213, 2.839], [4.566, 1.63, 1.287], [4.795, 4.071, 10.602], [4.135, 1.826, 8.992], [0.574, 6.237, 0.808], [1.335, 5.12, 6.743], [5.537, 3.546, 4.357]], "Y": [[2.077, 7.014, 3.893], [1.988, 10.448, 2.942]]}}, "structure_relaxed_by_dft": {"cubic_cell_side_angstrom": 10.623, "positions_angstrom": {"O": [[7.046, 7.211, 4.955], [7.949, 8.898, 0.227], [1.033, 10.428, 0.838], [10.467, 4.888, 0.311], [4.649, 5.659, 10.596], [9.286, 3.283, 9.308], [2.623, 1.6, 8.572], [1.267, 6.284, 5.693], [3.924, 3.047, 4.358], [5.182, 7.746, 1.336], [10.087, 8.746, 6.363], [8.108, 7.563, 2.562], [6.074, 9.047, 3.415], [3.359, 7.926, 8.519], [7.36, 0.545, 6.499], [2.137, 5.609, 8.115], [8.623, 9.34, 4.342], [5.207, 1.313, 7.856], [0.267, 2.376, 0.526], [8.41, 2.93, 6.961], [9.097, 0.557, 0.231], [4.441, 1.042, 10.372], [2.475, 1.357, 6.004], [8.546, 3.244, 1.363], [1.145, 6.086, 2.275], [0.234, 2.0, 7.489], [0.107, 0.258, 5.002], [8.923, 2.04, 4.63], [5.589, 4.924, 5.225], [7.28, 6.438, 0.412], [9.535, 9.618, 8.782], [5.011, 7.002, 6.675], [6.191, 1.664, 1.629], [4.079, 3.219, 1.122], [10.501, 4.556, 7.241], [5.791, 7.573, 9.261], [6.406, 3.833, 0.221], [7.174, 0.043, 9.082], [1.779, 6.729, 10.464], [0.643, 8.709, 3.889], [3.685, 0.87, 2.335], [4.392, 3.428, 9.153], [1.132, 2.503, 4.165], [1.246, 10.226, 7.596], [2.228, 3.927, 6.144], [6.299, 3.834, 2.95], [6.397, 2.483, 5.181], [5.479, 9.404, 7.453], [4.614, 6.939, 3.973], [9.93, 7.302, 0.709], [10.317, 0.987, 2.621], [0.733, 7.795, 8.398], [3.304, 8.708, 2.921]], "Si": [[10.161, 9.344, 4.88], [10.38, 1.576, 4.127], [9.787, 3.207, 7.774], [2.496, 2.731, 5.122], [7.779, 1.98, 5.821], [2.048, 7.02, 8.895], [5.738, 6.858, 0.089], [1.621, 1.152, 7.404], [5.604, 6.523, 5.251], [10.495, 0.878, 0.966], [6.927, 3.127, 1.583], [7.486, 8.319, 3.833], [8.366, 7.527, 0.967], [4.893, 7.981, 7.979], [8.445, 10.076, 9.873], [9.739, 3.478, 0.229], [0.086, 9.121, 7.806], [6.323, 0.152, 7.713], [4.816, 8.181, 2.844], [4.566, 1.631, 1.273], [4.827, 4.065, 10.568], [4.161, 1.826, 8.979], [0.553, 6.247, 0.811], [1.337, 5.135, 6.782], [5.515, 3.551, 4.369]], "Y": [[2.012, 7.006, 3.888], [1.952, 10.378, 2.728]]}}, "run_times": ["a learned potential's quench at 7 K/ps in LAMMPS, 4 melts to a run, 4 runs (399 to 401 atoms): 4,237 to 4,422 s each on 4 vCPUs (AMD EPYC).", "a learned potential's quench of 6 small cells in LAMMPS (80 atoms): 270 s on 4 vCPUs (AMD EPYC).", "r²SCAN relaxation, 6 runs (80 to 82 atoms): 22 to 120 s each on 16 vCPUs (AMD EPYC, Intel Xeon).", "r²SCAN single point, 6 runs (80 to 82 atoms): 7 to 17 s each on 16 vCPUs (AMD EPYC, Intel Xeon).", "HSE06 single point, 6 runs (80 to 82 atoms): 13 to 23 s each on 16 vCPUs (AMD EPYC)."]}